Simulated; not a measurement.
{"material": "amorphous Sb₂₃Se₇₇", "family": "chalcogenide glasses", "design": {"Ge": 0, "As": 0, "Sb": 23, "Si": 0, "Ga": 0, "chalcogens": {"Se": 100}}, "nominal_atomic_percent": {"Sb": 23, "Se": 77.0}, "method": "One small cell of this glass. Two learned potentials were used, both NEPs fitted to r²SCAN-D3. The second is the first, fitted further with 1,739 structures of Sb with S, Se or Te. The second quenched this cell from the melt, at the density of its own larger glasses. The first's quench, which is also among the runs, only gave the glass's own record its density. r²SCAN-D3 in the DFT code relaxed the atoms without spin, with the volume held, and HSE06 was run on the result. A gap lies between a cell's highest filled and lowest empty levels at Γ. The gap without tail states leaves about four orbitals per hundred atoms out of each band. The formation energy is from the elements' crystals, with no correction. The quench is many orders of magnitude faster than any real melt's, and the glass has no hydrogen or pores, so a deposited film may be denser or lighter. This composition may crystallise or unmix when it is really melted. The potentials' structures are approximate, which can leave the gaps a little too narrow, and the second's haven't been compared with measurements. No glass with Sb and without Ge was compared with measurements.", "check_against_measurements": "None of these values has been checked against measurements.", "atoms_in_the_cell": {"Sb": 18, "Se": 61}, "shows_crystalline_order": false, "formation_energy_ev_per_atom": -0.053, "r2scan_gap_ev": null, "r2scan_gap_without_tail_states_ev": 1.444, "hse06_gap_ev": null, "hse06_gap_without_tail_states_ev": 1.938, "relaxation": {"converged": true, "largest_force_left_ev_per_angstrom": 0.047}, "structure_from_the_learned_potential": {"cubic_cell_side_angstrom": 13.515, "positions_angstrom": {"Sb": [[6.634, 5.129, 12.141], [8.537, 1.996, 0.117], [0.651, 3.113, 9.083], [7.205, 12.333, 5.352], [3.849, 11.403, 4.55], [2.262, 11.081, 11.768], [9.206, 6.487, 6.209], [7.971, 8.273, 9.323], [3.831, 5.822, 3.801], [2.577, 8.804, 8.299], [7.172, 2.5, 4.959], [0.485, 10.444, 5.81], [11.49, 5.896, 9.127], [7.262, 7.071, 2.168], [0.142, 1.495, 12.6], [10.639, 3.196, 3.917], [5.943, 8.598, 6.138], [5.727, 0.835, 11.635]], "Se": [[0.104, 4.583, 1.149], [1.923, 12.623, 5.716], [11.376, 0.476, 11.795], [12.448, 2.545, 1.214], [0.371, 10.205, 8.376], [6.46, 0.532, 0.587], [8.488, 9.177, 6.806], [0.281, 5.05, 3.488], [5.357, 13.454, 3.879], [12.157, 13.327, 4.059], [11.714, 3.316, 8.349], [6.138, 9.903, 11.857], [11.399, 8.399, 12.249], [12.519, 1.815, 5.138], [2.748, 0.928, 1.1], [5.265, 11.169, 6.859], [11.829, 11.607, 1.11], [3.532, 10.939, 0.535], [9.689, 6.545, 3.151], [4.524, 10.927, 10.433], [1.207, 5.571, 6.57], [9.271, 3.621, 6.161], [9.476, 11.658, 1.234], [11.507, 7.67, 2.072], [7.236, 4.155, 0.957], [9.154, 10.296, 3.134], [2.004, 12.275, 1.724], [8.901, 1.289, 3.398], [5.281, 2.767, 8.594], [1.53, 8.582, 11.463], [7.971, 11.421, 11.693], [10.942, 12.05, 5.663], [8.186, 7.269, 12.481], [5.579, 7.409, 8.411], [2.496, 8.696, 5.649], [2.961, 0.109, 9.231], [0.09, 3.839, 11.512], [11.048, 8.769, 9.997], [1.32, 6.521, 8.733], [4.035, 2.816, 12.126], [6.916, 9.647, 2.937], [10.964, 13.414, 7.601], [7.322, 0.822, 6.928], [4.373, 3.485, 2.761], [8.794, 5.769, 8.895], [1.522, 7.893, 0.193], [8.024, 12.04, 9.416], [4.974, 7.032, 12.989], [10.356, 11.699, 9.074], [4.024, 4.078, 10.108], [11.69, 6.823, 6.712], [13.216, 7.384, 3.575], [7.884, 2.219, 11.085], [10.355, 6.327, 12.552], [3.437, 4.901, 6.199], [2.937, 6.026, 0.157], [2.507, 2.11, 3.126], [12.083, 11.796, 12.297], [6.403, 5.973, 4.401], [3.625, 1.505, 7.45], [0.63, 0.47, 9.389]]}}, "structure_relaxed_by_dft": {"cubic_cell_side_angstrom": 13.515, "positions_angstrom": {"Sb": [[6.196, 4.856, 12.53], [8.24, 1.779, 0.37], [0.692, 3.011, 9.055], [7.329, 12.402, 5.951], [3.905, 11.119, 4.89], [3.4, 10.927, 11.907], [9.205, 6.489, 5.966], [8.35, 7.947, 9.95], [3.777, 5.53, 3.502], [2.517, 8.938, 8.674], [6.728, 2.282, 5.053], [0.471, 10.189, 5.662], [11.581, 5.8, 8.959], [7.377, 7.083, 2.451], [13.149, 1.482, 12.414], [10.314, 3.453, 3.707], [5.939, 8.518, 6.548], [5.707, 0.789, 11.609]], "Se": [[0.089, 4.116, 1.285], [1.785, 12.427, 5.442], [10.894, 0.753, 11.348], [11.678, 2.751, 0.801], [0.274, 10.188, 8.22], [5.997, 0.52, 0.658], [8.573, 9.205, 7.092], [13.382, 5.058, 3.362], [5.648, 13.494, 4.238], [12.259, 0.243, 3.303], [11.828, 3.241, 8.115], [7.205, 10.838, 12.408], [11.663, 8.197, 12.2], [12.396, 2.079, 4.712], [2.051, 0.902, 1.252], [5.256, 11.209, 7.21], [11.546, 11.781, 0.514], [3.604, 10.79, 0.989], [9.762, 6.937, 3.426], [5.559, 9.65, 11.205], [1.296, 5.64, 6.423], [9.241, 3.877, 6.019], [9.37, 12.152, 1.475], [12.259, 9.071, 2.182], [7.432, 4.108, 1.185], [8.903, 10.669, 3.222], [1.709, 12.114, 1.469], [8.663, 1.421, 3.456], [5.053, 2.654, 8.807], [1.833, 8.975, 11.278], [7.806, 12.693, 11.134], [11.568, 12.007, 4.88], [8.425, 7.114, 12.537], [5.435, 7.125, 8.507], [2.872, 8.763, 5.574], [2.734, 13.356, 9.392], [0.073, 3.837, 11.455], [10.959, 8.652, 9.977], [1.523, 6.432, 8.631], [4.036, 3.201, 12.399], [6.816, 9.662, 2.842], [11.087, 13.494, 6.709], [7.494, 1.081, 7.277], [4.496, 3.144, 2.622], [8.949, 5.585, 9.006], [1.176, 7.597, 0.653], [8.561, 11.188, 8.512], [4.796, 6.657, 0.727], [10.835, 11.789, 8.282], [3.842, 4.127, 10.212], [11.672, 6.925, 6.563], [0.296, 7.617, 2.924], [7.62, 2.575, 11.335], [10.605, 6.173, 12.588], [3.228, 4.409, 5.861], [2.607, 5.849, 0.174], [2.608, 1.9, 3.344], [11.356, 11.974, 11.71], [6.163, 5.993, 4.484], [3.512, 1.221, 7.68], [0.417, 0.399, 9.493]]}}, "notes_on_the_results": {"why_null": "Values of r2scan_gap_ev and hse06_gap_ev that aren't known to be sound are left out."}, "run_times": ["the first learned potential's quench at 0.5 K/ps in LAMMPS, 4 melts to a run, 4 runs (400 atoms): 6,421 to 6,570 s each on 4 vCPUs (AMD EPYC).", "the second learned potential's quench at 0.5 K/ps in LAMMPS, 16 melts to a run: 4,441 s on 16 vCPUs (Intel Xeon).", "the second learned potential's quench of small cells in LAMMPS, 6 cells to a run: 155 s on 8 vCPUs (AMD EPYC).", "r²SCAN-D3 relaxation of the atoms in the DFT code, 6 cells to a run: 281 s on 16 vCPUs (AMD EPYC).", "HSE06 single point, 6 cells to a run: 548 s on 16 vCPUs (Intel Xeon).", "r²SCAN-D3 single point, 6 cells to a run: 82 s on 16 vCPUs (Intel Xeon)."]}